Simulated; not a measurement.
{"formula": "EuReH9", "space_group": "Cmcm", "property": "orbital make-up of the electronic states", "method": {"name": "r²SCAN, with Löwdin's projections of the states", "program": "our DFT code", "known_error": "In our tests on 61 crystals, our DFT code and VASP agreed within 0.05 eV on a centre and 1 point on a share nine times in ten, but another choice of orbitals often changes a share by 10 to 60% of itself, and typically moves a centre by 0.1 eV, or by 0.3 for an early metal's d and 0.7 for a metal's p."}, "notes": ["Our DFT code projects the states on free atoms' orbitals, made orthogonal by Löwdin's method, and our own script averages over energy, so counts and shares are approximate.", "A shell's centre is the mean energy of the middle 80% of its filled states, over all its element's atoms, and its marks are the means around their 10% and 90% points. Its count includes its share of the bonds, so a formally empty shell has one too.", "Energies are from the valence-band top, and states are counted down to −12 eV, or −17 for Eu 5d. A shell may have gaps between its marks, so its centre is a mean and needn't be a level. Weight in a distant band can pull a mark far out, and the centre too.", "The shares of the highest filled and the lowest empty state are means over any states that are degenerate with them. Those within 0.3 eV can differ, since a flatter band nearby can outweigh that state.", "The rest of the states lies in shells that aren't named, such as most elements' outer s, or in no orbital, as between the atoms. Most metals' empty p shells aren't projected on, so their neighbours' counts and shares take in part of that weight.", "The d shell of Eu is wide enough to take in part of the neighbours' states, so its weight in the filled states can be too high.", "These states are calculated without spin–orbit coupling, which would split Eu 4f and Re 5d.", "The remaining notes are on the crystal's structure and ground state.", "r²SCAN can make the volume of a compound of divalent Eu 5% too small.", "r²SCAN puts europium's filled 4f states too high, so the real gap may be much wider than r²SCAN's.", "With spin–orbit coupling a gap in r²SCAN is usually too narrow, so it needn't be nearer the real one than the gap without.", "r²SCAN can choose the wrong magnetic order, or give one to a crystal that really has none."], "caution": "The crystal's structure or ground state is in some doubt; see the notes after the results.", "structure": {"cell": {"a": 4.978, "b": 8.803, "c": 8.8}, "sites": [["Eu", "4a", 0, 0, 0], ["Re", "4c", 0, 0.3342, 0.25], ["H", "4c", 0, 0.1465, 0.25], ["H", "8f", 0, 0.4292, 0.0853], ["H", "8g", 0.2419, 0.4694, 0.25], ["H", "16h", 0.2411, 0.2637, 0.1336]], "relaxed_in": "r²SCAN", "starting_structure": "a guess, made by putting other elements into another crystal's structure, and relaxing or resizing it with learned potentials"}, "values": {"filled_shells": {"Eu 5d": {"electrons_per_atom": 1.2, "centre_eV": -5.55, "lower_mark_eV": -8.3, "upper_mark_eV": -4.0}, "Eu 4f": {"electrons_per_atom": 7.0, "centre_eV": -0.15, "lower_mark_eV": -0.2, "upper_mark_eV": -0.1}, "Re 5d": {"electrons_per_atom": 6.0, "centre_eV": -5.24, "lower_mark_eV": -6.3, "upper_mark_eV": -4.0}, "H 1s": {"electrons_per_atom": 1.1, "centre_eV": -5.42, "lower_mark_eV": -8.4, "upper_mark_eV": -3.9}}, "shares_within_0.3_eV_of_the_valence_band_top_percent": {"Eu 4f": 99, "Re 5d": 1}, "shares_within_0.3_eV_of_the_conduction_band_bottom_percent": {"Eu 5d": 45, "Re 5d": 40, "H 1s": 10, "Eu 4f": 2, "the rest": 2}, "shares_of_the_highest_filled_state_percent": {"Eu 4f": 95, "H 1s": 5}, "shares_of_the_lowest_empty_state_percent": {"Re 5d": 46, "Eu 5d": 44, "H 1s": 8, "the rest": 2}, "other_spins_edge_below_the_valence_band_top_eV": 3.27, "other_spins_edge_above_the_conduction_band_bottom_eV": 0.35, "top_and_bottom_have_opposite_spins": false}, "ground_state": {"method": "r²SCAN", "program": "our DFT code", "energy_above_hull_meV_per_atom": 0, "magnetic_order": "ferromagnetic", "kind_of_order_is_decided_in_this_method": false}, "notes_on_the_results": {"notes": ["The remaining notes are on the crystal's structure and ground state.", "The magnetic order is undecided, since the lowest states are too close to rank with confidence.", "The gap depends on the order: in r²SCAN and on the same k-points, another state, with opposed spins and no net moment, has a gap that is 0.15 eV wider."]}, "run_times": {"this_property": ["Our DFT code, r²SCAN single point with density of states (22 atoms, 196 k-points, 1,183-point k-mesh for the density of states, spin-polarised): 61 s on 16 vCPUs (Intel Xeon)."]}}